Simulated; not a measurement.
{"formula": "Ca3P3N7", "space_group": "P2/c", "property": "phonon spectrum", "method": {"name": "harmonic phonons by finite displacements in r²SCAN", "program": "The DFT code for the forces and phonopy 4.13 for the interpolation, with our own scripts for the force constants and sums", "known_error": "In our tests of r²SCAN on insulators without moments, the highest optical frequency at Γ, without any longitudinal shift, was typically 1.3% from the measured one (91 crystals) and the entropy at 298 K 1.2% (62), with nine in ten within about 6 and 4%, but one soft polar mode was 30% too low."}, "notes": ["The force constants are from frozen waves at 8 distinct wavevectors, on a superlattice that is at least 13 Å across.", "The LO–TO splitting is from Born charges and ε∞ found by perturbation theory with r²SCAN.", "The optical frequencies at Γ are without the shift of the longitudinal modes.", "The sums over the modes are given whether or not the crystal survives to each temperature, and leave out anharmonicity and thermal expansion.", "An instability between the calculated wavevectors could be missed, as could a weak one to a uniform strain.", "The Debye temperature is that of a Debye spectrum with the same mean frequency, and can lie far from the usual one, which rests on the sound waves.", "The dispersion's lines are in the reciprocal axes of the conventional cell, and run from Γ up to the wave that doubles the primitive cell. A point with * is interpolated, which is least sure for the lowest branches, and can make a real mode imaginary. At ζ = 0 the longitudinal modes have their shift for that direction.", "Wavevectors q are in the reciprocal axes of the conventional cell.", "The remaining notes are on the crystal's structure and ground state.", "The gap in r²SCAN is typically 20 to 30% too narrow, by our tests."], "caution": "Some of these results are doubtful; see the notes after them.", "values": {"has_imaginary_modes": null, "highest_frequency_cm-1": 1215, "optical_frequencies_at_gamma_cm-1": [79, 81, 102, 111, 118, 128, 140, 143, 149, 151, 174, 176, 184, 195, 197, 203, 205, 208, 219, 231, 233, 249, 251, 251, 253, 285, 292, 317, 323, 335, 348, 358, 363, 369, 380, 393, 400, 439, 448, 453, 454, 472, 475, 513, 520, 522, 524, 529, 592, 608, 620, 672, 673, 705, 712, 734, 769, 788, 819, 822, 859, 966, 975, 996, 1018, 1022, 1040, 1066, 1076, 1086, 1108, 1117, 1121, 1152, 1154], "highest_longitudinal_frequency_at_gamma_cm-1": 1215, "frequencies_at_zone_boundary_cm-1": {"q = (0, 1/2, 0)": [20, 41, 75, 85, 97, 101, 118, 127, 137, 140, 145, 146, 154, 165, 182, 185, 191, 195, 199, 203, 203, 212, 232, 236, 256, 260, 261, 272, 287, 306, 322, 328, 332, 345, 346, 364, 368, 379, 398, 412, 438, 451, 460, 465, 471, 475, 512, 517, 523, 525, 534, 585, 612, 618, 673, 675, 695, 718, 779, 788, 789, 798, 820, 858, 969, 970, 996, 1021, 1021, 1063, 1078, 1080, 1092, 1108, 1121, 1151, 1153, 1160], "q = (1/2, 1/2, 0)": [35, 76, 86, 100, 111, 130, 130, 132, 135, 140, 154, 163, 167, 171, 180, 187, 188, 191, 192, 216, 217, 218, 232, 237, 241, 248, 267, 275, 281, 285, 293, 309, 334, 352, 358, 365, 373, 375, 391, 414, 423, 448, 456, 467, 482, 487, 517, 518, 521, 529, 529, 582, 614, 614, 673, 674, 694, 719, 767, 778, 794, 813, 814, 845, 968, 977, 993, 1022, 1024, 1025, 1084, 1090, 1102, 1114, 1132, 1147, 1168, 1168], "q = (1/2, 1/2, 1/2)": [42, 42, 93, 93, 126, 126, 132, 132, 137, 137, 148, 148, 159, 159, 171, 171, 185, 185, 200, 200, 222, 222, 231, 231, 254, 254, 265, 265, 282, 282, 329, 329, 339, 339, 368, 368, 377, 377, 401, 401, 426, 426, 455, 455, 479, 479, 513, 513, 534, 534, 565, 565, 607, 607, 674, 674, 732, 732, 750, 750, 794, 794, 840, 840, 988, 988, 1012, 1012, 1024, 1024, 1076, 1076, 1119, 1119, 1136, 1136, 1157, 1157], "q = (1/2, 0, 0)": [50, 75, 86, 97, 99, 111, 115, 144, 146, 146, 157, 163, 168, 168, 177, 183, 191, 199, 202, 207, 219, 220, 224, 239, 241, 243, 260, 276, 278, 288, 307, 311, 333, 351, 362, 364, 377, 378, 402, 404, 426, 451, 454, 457, 484, 487, 515, 521, 525, 525, 528, 591, 609, 611, 672, 673, 700, 719, 732, 764, 814, 814, 821, 856, 968, 974, 994, 1023, 1027, 1036, 1087, 1092, 1104, 1107, 1115, 1147, 1152, 1203], "q = (1/2, 0, 1/2)": [63, 63, 87, 87, 125, 125, 134, 134, 141, 141, 150, 150, 166, 166, 168, 168, 188, 188, 206, 206, 217, 217, 234, 234, 238, 238, 253, 253, 292, 292, 332, 332, 347, 347, 365, 365, 372, 372, 402, 402, 425, 425, 455, 455, 481, 481, 512, 512, 539, 539, 567, 567, 608, 608, 672, 672, 716, 716, 743, 743, 806, 806, 846, 846, 988, 988, 1009, 1009, 1030, 1030, 1083, 1083, 1109, 1109, 1142, 1142, 1158, 1158], "q = (0, 0, 1/2)": [82, 82, 90, 90, 127, 127, 131, 131, 148, 148, 149, 149, 159, 159, 177, 177, 192, 192, 201, 201, 215, 215, 241, 241, 245, 245, 253, 253, 280, 280, 310, 310, 341, 341, 368, 368, 377, 377, 395, 395, 424, 424, 458, 458, 479, 479, 516, 516, 550, 550, 566, 566, 612, 612, 673, 673, 726, 726, 740, 740, 807, 807, 848, 848, 989, 989, 1021, 1021, 1044, 1044, 1071, 1071, 1097, 1097, 1125, 1125, 1163, 1163], "q = (0, 1/2, 1/2)": [85, 85, 98, 98, 115, 115, 135, 135, 138, 138, 155, 155, 168, 168, 173, 173, 189, 189, 204, 204, 212, 212, 233, 233, 239, 239, 259, 259, 280, 280, 323, 323, 341, 341, 364, 364, 376, 376, 399, 399, 421, 421, 462, 462, 476, 476, 516, 516, 541, 541, 569, 569, 605, 605, 674, 674, 736, 736, 749, 749, 796, 796, 846, 846, 986, 986, 1017, 1017, 1041, 1041, 1074, 1074, 1108, 1108, 1121, 1121, 1160, 1160]}, "dispersion_cm-1": {"(ζ, 0, 0)": {"ζ = 0": [0, 0, 0, 79, 81, 103, 111, 118, 136, 141, 143, 149, 151, 176, 180, 184, 195, 197, 203, 205, 219, 219, 231, 233, 249, 251, 251, 285, 292, 317, 323, 330, 335, 349, 358, 363, 369, 380, 394, 400, 439, 448, 453, 454, 472, 475, 520, 522, 523, 524, 529, 593, 608, 620, 672, 673, 705, 719, 734, 769, 812, 819, 822, 859, 967, 975, 996, 1022, 1025, 1040, 1076, 1086, 1108, 1117, 1117, 1121, 1154, 1215], "ζ = 1/4*": [45, 59, 70, 78, 102, 108, 117, 123, 138, 142, 148, 152, 155, 170, 182, 183, 183, 203, 204, 205, 207, 216, 234, 242, 242, 256, 258, 280, 294, 302, 318, 320, 326, 351, 357, 362, 376, 379, 393, 410, 432, 446, 454, 457, 480, 480, 517, 518, 525, 527, 529, 592, 608, 616, 672, 673, 702, 719, 733, 766, 813, 816, 822, 857, 968, 975, 995, 1022, 1026, 1038, 1082, 1087, 1107, 1111, 1114, 1137, 1153, 1210], "ζ = 1/2": [50, 75, 86, 97, 99, 111, 115, 144, 146, 146, 157, 163, 168, 168, 177, 183, 191, 199, 202, 207, 219, 220, 224, 239, 241, 243, 260, 276, 278, 288, 307, 311, 333, 351, 362, 364, 377, 378, 402, 404, 426, 451, 454, 457, 484, 487, 515, 521, 525, 525, 528, 591, 609, 611, 672, 673, 700, 719, 732, 764, 814, 814, 821, 856, 968, 974, 994, 1023, 1027, 1036, 1087, 1092, 1104, 1107, 1115, 1147, 1152, 1203]}, "(0, ζ, 0)": {"ζ = 0": [0, 0, 0, 79, 81, 102, 118, 128, 140, 143, 149, 150, 151, 174, 176, 184, 195, 202, 203, 205, 208, 219, 232, 233, 249, 251, 253, 285, 292, 315, 317, 323, 340, 348, 358, 369, 371, 385, 393, 400, 439, 448, 453, 454, 472, 475, 513, 520, 522, 524, 529, 592, 608, 620, 673, 674, 705, 712, 769, 778, 788, 819, 822, 859, 966, 975, 996, 1018, 1022, 1066, 1076, 1076, 1086, 1115, 1121, 1152, 1154, 1160], "ζ = 1/4*": [23, 48, 58, 77, 87, 102, 106, 125, 136, 138, 150, 150, 154, 170, 187, 187, 190, 195, 199, 200, 215, 219, 227, 237, 249, 254, 257, 279, 290, 312, 319, 324, 337, 348, 350, 368, 369, 380, 396, 407, 439, 450, 457, 459, 471, 475, 513, 519, 522, 525, 531, 588, 610, 619, 673, 674, 699, 716, 770, 786, 788, 810, 820, 859, 967, 973, 996, 1019, 1022, 1064, 1076, 1078, 1090, 1111, 1122, 1152, 1154, 1160], "ζ = 1/2": [20, 41, 75, 85, 97, 101, 118, 127, 137, 140, 145, 146, 154, 165, 182, 185, 191, 195, 199, 203, 203, 212, 232, 236, 256, 260, 261, 272, 287, 306, 322, 328, 332, 345, 346, 364, 368, 379, 398, 412, 438, 451, 460, 465, 471, 475, 512, 517, 523, 525, 534, 585, 612, 618, 673, 675, 695, 718, 779, 788, 789, 798, 820, 858, 969, 970, 996, 1021, 1021, 1063, 1078, 1080, 1092, 1108, 1121, 1151, 1153, 1160]}, "(0, 0, ζ)": {"ζ = 0": [0, 0, 0, 79, 81, 106, 111, 118, 129, 143, 149, 151, 155, 176, 184, 195, 197, 203, 203, 205, 219, 231, 233, 236, 249, 251, 251, 259, 285, 292, 317, 323, 335, 349, 358, 363, 369, 380, 394, 400, 439, 449, 453, 454, 472, 501, 520, 522, 524, 529, 543, 593, 608, 620, 672, 673, 705, 734, 744, 769, 789, 819, 822, 859, 975, 996, 1018, 1022, 1040, 1052, 1076, 1081, 1086, 1108, 1117, 1121, 1154, 1172], "ζ = 1/4*": [46, 55, 78, 93, 97, 116, 119, 127, 130, 144, 145, 145, 158, 179, 179, 183, 193, 199, 201, 203, 214, 228, 237, 243, 246, 247, 251, 260, 280, 300, 307, 316, 323, 355, 361, 363, 373, 382, 389, 399, 429, 435, 460, 463, 473, 487, 519, 520, 527, 535, 569, 589, 592, 625, 672, 673, 713, 731, 734, 767, 792, 815, 833, 857, 981, 993, 1019, 1021, 1040, 1049, 1073, 1076, 1089, 1105, 1121, 1124, 1157, 1170], "ζ = 1/2": [82, 82, 90, 90, 127, 127, 131, 131, 148, 148, 149, 149, 159, 159, 177, 177, 192, 192, 201, 201, 215, 215, 241, 241, 245, 245, 253, 253, 280, 280, 310, 310, 341, 341, 368, 368, 377, 377, 395, 395, 424, 424, 458, 458, 479, 479, 516, 516, 550, 550, 566, 566, 612, 612, 673, 673, 726, 726, 740, 740, 807, 807, 848, 848, 989, 989, 1021, 1021, 1044, 1044, 1071, 1071, 1097, 1097, 1125, 1125, 1163, 1163]}}, "density_of_states": {"bin_width_cm-1": 100, "percent_of_modes": [5, 19, 15, 12, 9, 8, 5, 6, 4, 3, 7, 7, 0]}, "mean_frequency_cm-1": 496, "mean_frequency_by_element_cm-1": {"Ca": 182, "P": 583, "N": 594}, "debye_temperature_of_the_mean_frequency_K": 952, "widest_gap_cm-1": 107, "branch_groups": [{"branches": 54, "range_cm-1": [0, 626], "kinetic_energy_percent": {"N": 47, "Ca": 33, "P": 20}}, {"branches": 2, "range_cm-1": [671, 675], "kinetic_energy_percent": {"N": 98}}, {"branches": 8, "range_cm-1": [694, 859], "kinetic_energy_percent": {"P": 54, "N": 45}}, {"branches": 14, "range_cm-1": [966, 1215], "kinetic_energy_percent": {"N": 80, "P": 20}}], "zero_point_energy_meV_per_atom": 92.3, "vibrational_free_energy_meV_per_atom": {"50 K": 92, "100 K": 91, "200 K": 84, "298 K": 70, "600 K": -2, "1000 K": -149}, "vibrational_entropy_J_per_K_mol_atoms": {"50 K": 1.0, "100 K": 3.9, "200 K": 10.3, "298 K": 16.0, "600 K": 29.3, "1000 K": 40.8}, "isochoric_heat_capacity_J_per_K_mol_atoms": {"50 K": 2.3, "100 K": 6.4, "200 K": 12.3, "298 K": 16.1, "600 K": 21.5, "1000 K": 23.5}, "isochoric_specific_heat_at_298_K_J_per_g_K": 0.672, "mean_on_site_force_constant_N_per_m": {"Ca": 95, "P": 784, "N": 385}, "rms_displacement_along_one_axis_at_298_K_Å": null, "rms_displacement_along_one_axis_at_0_K_Å": null, "rms_displacement_by_axis_at_298_K_Å": null}, "structure": {"cell": {"a": 6.635, "b": 7.141, "c": 7.005, "beta": 104.67}, "sites": [["Ca", "2e", 0, 0.0276, 0.25], ["Ca", "4g", 0.2328, 0.4011, 0.935], ["P", "2f", 0.5, 0.1419, 0.25], ["P", "4g", 0.3197, 0.2102, 0.5754], ["N", "2f", 0.5, 0.6954, 0.25], ["N", "4g", 0.0969, 0.2886, 0.5728], ["N", "4g", 0.3192, 0.0196, 0.0976], ["N", "4g", 0.3791, 0.2805, 0.3684]], "relaxed_in": "r²SCAN", "starting_structure": "a guess, made by putting other elements into another crystal's structure, and relaxing or resizing it with learned potentials"}, "ground_state": {"method": "r²SCAN", "program": "dft", "energy_above_hull_meV_per_atom": 16, "magnetic_order": "none"}, "notes_on_the_results": {"notes": ["The zone's boundary is listed only where a wave doubles the cell. The softest mode there has 63% of its kinetic energy on N, 22% on P and 15% on Ca. N moves furthest.", "A mode at Γ or on the zone's boundary is too soft, beside the calculation's noise, to be sure of its frequency or that it's real, so the displacements are unsettled and may be far off, and the sums at 50 to 200 K are less sure than the rest."]}, "run_times": {"this_property": ["r²SCAN single point (26 atoms, 48 k-points): 24 s on 4 vCPUs (AMD EPYC).", "r²SCAN single point, 183 runs: from 8 s (26 atoms, 48 k-points) to 25 s (52 atoms, 24 k-points) on 16 vCPUs (AMD EPYC), summing to 51 min.", "r²SCAN DFPT permittivity and Born charges with their ground state (26 atoms, 36 k-points, further k-points of its own for the field's response): 13 s on 16 vCPUs (AMD EPYC).", "phonopy, phonon spectrum and thermal properties from given force constants (26 atoms): 19 s on 4 vCPUs (Intel Xeon).", "phonopy, phonon density of states from given force constants (26 atoms): 7 s on 4 vCPUs (Intel Xeon).", "phonopy, phonon dispersion from given force constants (26 atoms): 2 s on 4 vCPUs (Intel Xeon).", "Together these used 14 vCPU-hours."]}}